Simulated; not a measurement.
{"formula": "Fr2AgIrF6", "space_group": "Fm-3m", "property": "Bader charges", "method": {"name": "r²SCAN, with Bader's analysis of the density", "program": "our DFT code", "known_error": "In our tests on over 100 crystals, our DFT code's and VASP's mean charges of an element differed by 0.01 e in the median, and by about 0.3 e at most, in perchlorates, where our DFT code's match a calculation with all the electrons."}, "notes": ["A Bader charge is not an oxidation state: in a salt it's usually smaller, and in an alloy it also counts how the atoms share the space.", "Our own script averages the atoms' charges, and gives any maximum of the density on a bond between two like atoms of a non-metal or metalloid to those atoms.", "The values leave out spin–orbit coupling.", "The remaining notes are on the crystal's structure and ground state.", "Nearly all the compounds of Fr from which the hull is built are copies of like elements' compounds, so a missing competing phase is likelier than usual.", "r²SCAN puts Cu's and Ag's filled d levels too high, so such a compound's gap is typically 1 to 2 eV too narrow, and can close.", "With spin–orbit coupling a gap in r²SCAN is usually too narrow, so it needn't be nearer the real one than the gap without."], "values": {"mean_charges_e": {"Fr": 0.95, "Ag": 0.84, "Ir": 1.67, "F": -0.73}, "mean_basin_volumes_Å3": {"Fr": 34.3, "Ag": 18.7, "Ir": 13.7, "F": 13.4}}, "structure": {"cell": {"a": 8.99}, "sites": [["Fr", "8c", 0.25, 0.25, 0.25], ["Ag", "4a", 0, 0, 0], ["Ir", "4b", 0.5, 0.5, 0.5], ["F", "24e", 0.2738, 0, 0]], "relaxed_in": "r²SCAN", "starting_structure": "a guess, made by putting other elements into another crystal's structure, with its cell estimated from like compounds, by learned potentials and a fit to DFT's volumes"}, "ground_state": {"method": "r²SCAN", "program": "our DFT code", "energy_above_hull_meV_per_atom": 42, "magnetic_order": "none"}, "run_times": {"this_property": ["Our DFT code, r²SCAN single point with Bader charges (10 atoms, 6×6×6 k-mesh): 18 s on 4 vCPUs (Intel Xeon)."]}}